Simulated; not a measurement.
{"formula": "CaLaPtSi3", "space_group": "Fmmm", "property": "Bader charges", "method": {"name": "r²SCAN, with Bader's analysis of the density", "program": "our DFT code", "known_error": "In our tests on over 100 crystals, our DFT code's and VASP's mean charges of an element differed by 0.01 e in the median, and by about 0.3 e at most, in perchlorates, where our DFT code's match a calculation with all the electrons."}, "notes": ["Sites are numbered by element in the order of the structure's list, and are given only where an element's atoms differ by 0.05 e or more.", "A Bader charge is not an oxidation state: in a salt it's usually smaller, and in an alloy it also counts how the atoms share the space.", "Our own script averages the atoms' charges, and gives any maximum of the density on a bond between two like atoms of a non-metal or metalloid to those atoms.", "Electrons between the atoms, as in an electride, count as an atom's unless the density has a maximum there.", "The values leave out spin–orbit coupling."], "values": {"mean_charges_e": {"Ca": 1.45, "La": 1.54, "Pt": -1.82, "Si": -0.39}, "charges_of_unlike_sites_e": {"Si1": -0.33, "Si2": -0.42}, "mean_basin_volumes_Å3": {"Ca": 13.8, "La": 21.9, "Pt": 29.6, "Si": 21.0}}, "structure": {"cell": {"a": 8.264, "b": 8.772, "c": 14.17}, "sites": [["Ca", "8f", 0.25, 0.25, 0.25], ["La", "8h", 0, 0.2522, 0], ["Pt", "8i", 0, 0, 0.1653], ["Si", "8i", 0, 0, 0.3317], ["Si", "16n", 0.2481, 0, 0.4156]], "relaxed_in": "r²SCAN", "starting_structure": "a guess, made by putting other elements into another crystal's structure, and relaxing or resizing it with learned potentials"}, "ground_state": {"method": "r²SCAN", "program": "our DFT code", "energy_above_hull_meV_per_atom": 0, "magnetic_order": "none"}, "run_times": {"this_property": ["Our DFT code, r²SCAN single point with Bader charges (12 atoms, 360 k-points): 14 s on 16 vCPUs (AMD EPYC)."]}}